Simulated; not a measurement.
{"formula": "Ti3Ru4Ga", "space_group": "R-3m", "property": "orbital make-up of the electronic states", "method": {"name": "r²SCAN, with Löwdin's projections of the states", "program": "our DFT code", "known_error": "In our tests on 61 crystals, our DFT code and VASP agreed within 0.05 eV on a centre and 1 point on a share nine times in ten, but another choice of orbitals often changes a share by 10 to 60% of itself, and typically moves a centre by 0.1 eV, or by 0.3 for an early metal's d and 0.7 for a metal's p."}, "notes": ["Our DFT code projects the states on free atoms' orbitals, made orthogonal by Löwdin's method, and our own script averages over energy, so counts and shares are approximate.", "A shell's centre is the mean energy of the middle 80% of its filled states, over all its element's atoms, and its marks are the means around their 10% and 90% points. Its count includes its share of the bonds, so a formally empty shell has one too.", "Energies are from the Fermi level, and states are counted down to −12 eV, or −17 for Ti 3d, Ga 4s and Ga 4p. A shell may have gaps between its marks, so its centre is a mean and needn't be a level. Weight in a distant band can pull a mark far out, and the centre too.", "Densities of states are of both spins, and are converged to about 5%, except beside narrow peaks and in dips. Those at the Fermi level are averaged over about 0.1 eV, so beside a steep edge they take in its tail.", "The rest of the states lies in shells that aren't named, such as most elements' outer s, or in no orbital, as between the atoms. Most metals' empty p shells aren't projected on, so their neighbours' counts and shares take in part of that weight."], "caution": "The crystal's structure or ground state is in some doubt; see the notes after the results.", "values": {"filled_shells": {"Ti 3d": {"electrons_per_atom": 2.7, "centre_eV": -2.29, "lower_mark_eV": -4.1, "upper_mark_eV": -0.6}, "Ru 4d": {"electrons_per_atom": 7.4, "centre_eV": -2.39, "lower_mark_eV": -4.1, "upper_mark_eV": -0.8}, "Ga 4s": {"electrons_per_atom": 1.1, "centre_eV": -7.17, "lower_mark_eV": -8.4, "upper_mark_eV": -1.9}, "Ga 4p": {"electrons_per_atom": 2.3, "centre_eV": -3.41, "lower_mark_eV": -5.1, "upper_mark_eV": -0.7}}, "states_at_the_fermi_level_per_eV_per_atom": 0.56, "mean_states_per_eV_per_atom_in_ranges_from_the_fermi_level": {"−1.5 to 0 eV": 1.01, "−0.3 to 0 eV": 0.73, "0 to 0.3 eV": 0.34, "0 to 1.5 eV": 0.27}, "shares_at_the_fermi_level_percent": {"Ru 4d": 37, "Ti 3d": 33, "Ga 4p": 8, "Ga 4s": 2, "the rest": 20}, "states_at_the_fermi_level_per_eV_per_atom_of_its_element": {"Ti 3d": 0.48, "Ru 4d": 0.41, "Ga 4s": 0.083, "Ga 4p": 0.37}}, "structure": {"cell": {"a": 4.318, "c": 21.015}, "sites": [["Ti", "3a", 0, 0, 0], ["Ti", "6c", 0, 0, 0.2461], ["Ru", "6c", 0, 0, 0.1225], ["Ru", "6c", 0, 0, 0.3743], ["Ga", "3b", 0, 0, 0.5]], "relaxed_in": "r²SCAN", "starting_structure": "a guess, made by putting other elements into another crystal's structure, and relaxing or resizing it with learned potentials"}, "ground_state": {"method": "r²SCAN", "program": "our DFT code", "energy_above_hull_meV_per_atom": 0, "magnetic_order": "none"}, "notes_on_the_results": {"notes": ["Within 1.5 eV of the Fermi level the density of states, per eV and atom and averaged over about 0.1 eV, is highest (1.52) at −1.20 eV. Within 1.5 eV of the Fermi level it is lowest (0.032) at +0.60 eV.", "The remaining notes are on the crystal's structure and ground state.", "Learned potentials relaxed some other structures of this formula and put them higher, and DFT didn't calculate them, so one may still be lower."]}, "run_times": {"this_property": ["Our DFT code, r²SCAN single point with density of states (8 atoms, 10×10×10 k-mesh, 18×18×18 k-mesh for the density of states): 31 s on 16 vCPUs (AMD EPYC)."]}}